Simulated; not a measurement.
{"formula": "NiVTe5", "space_group": "Cmcm", "property": "orbital make-up of the electronic states", "method": {"name": "r²SCAN+rVV10, with Löwdin's projections of the states", "program": "our DFT code", "known_error": "In our tests on 61 crystals, our DFT code and VASP agreed within 0.05 eV on a centre and 1 point on a share nine times in ten, but another choice of orbitals often changes a share by 10 to 60% of itself, and typically moves a centre by 0.1 eV, or by 0.3 for an early metal's d and 0.7 for a metal's p."}, "notes": ["Our DFT code projects the states on free atoms' orbitals, made orthogonal by Löwdin's method, and our own script averages over energy, so counts and shares are approximate.", "A shell's centre is the mean energy of the middle 80% of its filled states, over all its element's atoms, and its marks are the means around their 10% and 90% points. Its count includes its share of the bonds, so a formally empty shell has one too.", "Energies are from the Fermi level, and states are counted down to −12 eV, or −17 for V 3d, Te 5s and Te 5p. A shell may have gaps between its marks, so its centre is a mean and needn't be a level. Weight in a distant band can pull a mark far out, and the centre too.", "Densities of states are of both spins, and are converged to about 5%, except beside narrow peaks and in dips. Those at the Fermi level are averaged over about 0.1 eV, so beside a steep edge they take in its tail.", "The rest of the states lies in shells that aren't named, such as most elements' outer s, or in no orbital, as between the atoms. Most metals' empty p shells aren't projected on, so their neighbours' counts and shares take in part of that weight.", "These states are calculated without spin–orbit coupling, which would split Te 5p.", "The remaining notes are on the crystal's structure and ground state.", "r²SCAN+rVV10 can give a metal moments that are too large, or that the real one lacks, and can choose the wrong order."], "structure": {"cell": {"a": 3.633, "b": 12.979, "c": 15.016}, "sites": [["Ni", "4a", 0, 0, 0], ["V", "4c", 0, 0.4865, 0.25], ["Te", "4c", 0, 0.8297, 0.25], ["Te", "8f", 0, 0.0981, 0.1461], ["Te", "8f", 0, 0.3937, 0.0772]], "relaxed_in": "r²SCAN+rVV10", "starting_structure": "a guess, made by putting other elements into another crystal's structure, and relaxing or resizing it with learned potentials"}, "values": {"filled_shells": {"Ni 3d": {"electrons_per_atom": 8.8, "centre_eV": -2.42, "lower_mark_eV": -4.0, "upper_mark_eV": -1.3}, "V 3d": {"electrons_per_atom": 4.0, "centre_eV": -1.75, "lower_mark_eV": -4.9, "upper_mark_eV": -0.5}, "Te 5s": {"electrons_per_atom": 1.9, "centre_eV": -11.48, "lower_mark_eV": -13.1, "upper_mark_eV": -7.3}, "Te 5p": {"electrons_per_atom": 4.2, "centre_eV": -3.24, "lower_mark_eV": -6.0, "upper_mark_eV": -0.9}}, "states_at_the_fermi_level_per_eV_per_atom": 0.32, "mean_states_per_eV_per_atom_in_ranges_from_the_fermi_level": {"−1.5 to 0 eV": 0.72, "−0.3 to 0 eV": 0.33, "0 to 0.3 eV": 0.35, "0 to 1.5 eV": 0.55}, "shares_at_the_fermi_level_percent": {"Te 5p": 56, "V 3d": 29, "Ni 3d": 8, "Te 5s": 2, "the rest": 4}, "states_at_the_fermi_level_per_eV_per_atom_of_its_element": {"Ni 3d": 0.19, "V 3d": 0.65, "Te 5s": 0.011, "Te 5p": 0.26}}, "ground_state": {"method": "r²SCAN+rVV10", "program": "our DFT code", "energy_above_hull_meV_per_atom": 77, "magnetic_order": "antiferromagnetic"}, "notes_on_the_results": {"notes": ["Within 1.5 eV of the Fermi level the density of states, per eV and atom and averaged over about 0.1 eV, is highest (1.26) at the lower end of that range. Within 1.5 eV of the Fermi level it is lowest (0.31) at −0.10 eV."]}, "run_times": {"this_property": ["Our DFT code, r²SCAN+rVV10 single point with density of states (28 atoms, 90 k-points, 500-point k-mesh for the density of states, spin-polarised): 4.3 min on 16 vCPUs (AMD EPYC)."]}}